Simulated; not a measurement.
{"formula": "TlPmMo2O8", "space_group": "P4/nnc", "property": "band gap", "method": {"name": "HSE06, without phonons or spin–orbit coupling, but for the values that name the coupling", "program": "our DFT code"}, "notes": ["HSE06's band edges were sought on its k-mesh, at points where the ground state's bands lie at or near their edges, and where its own levels pointed to a narrower gap. So a place that symmetry doesn't fix is usually taken from those bands, and is only rough.", "Real 4f levels can lie within the gap, and absorb light below it.", "Coordinates of k are in the reciprocal axes of the conventional cell.", "The remaining notes are on the crystal's structure and ground state.", "Pm is calculated as trivalent, with its 4f electrons held in the core, so their moment and levels are left out. Its PAW file is pslibrary's, regenerated with an added f projector that was set by agreement with VASP.", "The ground state's values with spin–orbit coupling are our DFT code's without it, plus the changes that VASP finds in r²SCAN, since our DFT code can't add it with our PAW files that hold 4f electrons in the core."], "structure": {"origin_choice": 2, "cell": {"a": 6.273, "c": 9.533}, "sites": [["Tl", "2a", 0.25, 0.25, 0.25], ["Pm", "2b", 0.25, 0.25, 0.75], ["Mo", "4d", 0.25, 0.75, 0], ["O", "16k", 0.0554, 0.6351, 0.1112]], "relaxed_in": "r²SCAN", "starting_structure": "a guess, made by putting other elements into another crystal's structure, and relaxing or resizing it with learned potentials"}, "values": {"band_gap_eV": 4.58, "gap_type": "indirect, but nearly direct", "valence_top_at": "A", "conduction_bottom_at": "near k = (0.5, 0.5, 0.25)", "least_direct_gap_eV": 4.6, "least_direct_gap_at": "near k = (0.5, 0.5, 0.25)", "band_gap_with_spin_orbit_eV": 4.53, "least_direct_gap_with_spin_orbit_eV": 4.55}, "ground_state": {"method": "r²SCAN", "program": "our DFT code", "energy_above_hull_meV_per_atom": 0, "band_gap_eV": 3.78, "band_gap_with_spin_orbit_eV": 3.73, "magnetic_order_without_4f_moments": "none"}, "notes_on_the_results": {"notes": ["At their nearest, the two edges' k-points lie 0.16 Å⁻¹ apart.", "The gap with spin–orbit coupling is HSE06's, less the 0.05 eV that the coupling takes from the gap in VASP's r²SCAN on this structure. That is only an estimate. The least direct gap with it is estimated in the same way. The coupling can't be added in our DFT code, since our PAW files with 4f electrons in the core are only scalar-relativistic."], "on_the_method": {"known_error": "In our tests on 35 oxides of early transition metals to which it gave over 4 eV, HSE06's gap was always wider than the measured one, mostly an edge of absorption, by 1.0 eV on average."}}, "run_times": {"this_property": ["Our DFT code, HSE06 single point with band energies (24 atoms, 18 k-points, bands at 7 k-points): 3.4 min on 16 vCPUs (Intel Xeon)."]}}